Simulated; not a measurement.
{"formula": "Y4Rh7Bi6", "space_group": "Im-3m", "property": "Bader charges", "method": {"name": "r²SCAN, with Bader's analysis of the density", "program": "our DFT code", "known_error": "In our tests on over 100 crystals, our DFT code's and VASP's mean charges of an element differed by 0.01 e in the median, and by about 0.3 e at most, in perchlorates, where our DFT code's match a calculation with all the electrons."}, "notes": ["Sites are numbered by element in the order of the structure's list, and are given only where an element's atoms differ by 0.05 e or more.", "A Bader charge is not an oxidation state: in a salt it's usually smaller, and in an alloy it also counts how the atoms share the space.", "Our own script averages the atoms' charges, and gives any maximum of the density on a bond between two like atoms of a non-metal or metalloid to those atoms.", "Electrons between the atoms, as in an electride, count as an atom's unless the density has a maximum there.", "The values leave out spin–orbit coupling."], "values": {"mean_charges_e": {"Y": 1.72, "Rh": -0.77, "Bi": -0.25}, "charges_of_unlike_sites_e": {"Rh1": -0.61, "Rh2": -0.8}, "mean_basin_volumes_Å3": {"Y": 15.4, "Rh": 20.7, "Bi": 24.9}}, "structure": {"cell": {"a": 8.932}, "sites": [["Y", "8c", 0.25, 0.25, 0.25], ["Rh", "2a", 0, 0, 0], ["Rh", "12d", 0.25, 0, 0.5], ["Bi", "12e", 0.3151, 0, 0]], "relaxed_in": "r²SCAN", "starting_structure": "a guess, made by putting other elements into a known structure and scaling its cell"}, "ground_state": {"method": "r²SCAN", "program": "our DFT code", "energy_above_hull_meV_per_atom": 6, "magnetic_order": "none"}, "run_times": {"this_property": ["Our DFT code, r²SCAN single point with Bader charges (17 atoms, 7×7×7 k-mesh): 57 s on 4 vCPUs (Intel Xeon)."]}}